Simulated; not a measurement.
{"property": "how strain changes a point defect's energies", "host": "wurtzite AlN", "formula": "AlN", "defect": "Ti on a site of Al paired with Zn on a site of Al", "symbol": "Ti_Al–Zn_Al", "method": "Plane-wave PAW DFT, in a supercell of 300 sites with one k-point at Γ, Gaussian smearing of 0.01 eV and no symmetry, at 0 K and without vibrations, dispersion or spin–orbit coupling. Each charge starts from its own lowest site, structure and spin, which a search of many sites, rebonded shapes and random moves had found in r²SCAN and HSE06, without strain and with an older build. HSE06 relaxed the atoms to 0.005 eV/Å without strain, and to 0.01 at each strain of the series. DD-r²SCAN and r²SCAN each moved the atoms again, without strain. Each method has its own lattice and elastic constants, and its cutoff's middle is 510 eV in HSE06, 570 eV in DD-r²SCAN and 570 eV in r²SCAN. DD-r²SCAN is a dielectric-dependent global hybrid on r²SCAN, whose 23.6% of exact exchange is the inverse of r²SCAN's optical permittivity. G₀W₀ gives only the slope of the host's gap, on r²SCAN's orbitals and lattice and among 6×6×2 k-points, and warned that its gap or screening isn't converged. Each relaxed cell was searched for lower electronic states, with an open shell's net spin held. A strained one starts from the unstrained structure and magnetic order, so another form may come lower under strain. Dipoles come from the stress less the perfect supercell's, averaged over the defect's own symmetry. Charged formation energies have Kumagai and Oba's correction, with r²SCAN's static permittivity and its slope in the strain. Their dipoles take the band edge's own slope, in place of the program's estimated offset.", "known_error": "Against measurements, and as a share of their mean size, HSE06 missed the volumes of 12 dopants in Si, Ge, GaAs and diamond by 20% on average, the pressure shifts of 16 levels in Si, Ge, GaAs and InP by 19%, and the traceless dipoles of 6 defects in Si and diamond by 26%, with every clear sign right. Most of those levels' shifts are largely the band's own. No other host was checked, and so no oxide or nitride.", "definitions": "Strain and stress are positive in tension. The conventional cell's a lies along x and its b in the plane of x and y, and tensors are listed as xx, yy, zz, yz, xz and xy. The elastic dipole is minus the formation energy's slope in the strain, with the atoms' chemical potentials fixed. The relaxation volume is that energy's slope in the pressure, where 1 Å³ is 6.24 meV/GPa. It's the crystal's change of volume at a fixed number of sites. An atom's listed neighbours are only its nearest, and may leave out bonds that are over about a tenth longer. A charged defect's values depend on where its electrons go, and have the Fermi level tied to the valence band's top unless they name the conduction band. Where a strain splits either edge, dipoles and slopes take its mean, while the series takes the highest valence state and the lowest conduction one. Under biaxial strain the crystal is a film on the named plane with a free face, and under uniaxial stress a bar along the named direction with free sides, both by linear elasticity. Slopes are for the printed orientation under each equivalent plane or direction. The series takes at each sign the one that lowers the energy most, as if the defect could turn. Each charge is oriented and turned by itself, so the difference of two charges' printed slopes needn't be a level's. The values hold only for the printed form and its copies under the host's symmetry. Any form on an unlike site or along an unlike bond (basal instead of along c, or the reverse) wasn't strained, though it can lie close in energy and have slopes of the other sign.", "notes": [], "host_crystal": {"space_group": "P6_3mc", "a_b_c_Å": {"HSE06": [3.105, 3.105, 4.968], "DD-r²SCAN": [3.094, 3.094, 4.951], "r²SCAN": [3.107, 3.107, 4.979]}, "volume_per_atom_Å3": {"HSE06": 10.37, "DD-r²SCAN": 10.26, "r²SCAN": 10.41}, "bulk_modulus_GPa": {"HSE06": 212, "DD-r²SCAN": 220, "r²SCAN": 210}, "elastic_constants_in_HSE06_GPa": {"C11": 406, "C12": 140, "C13": 110, "C33": 381, "C44": 123, "C66": 133}, "band_gap_eV": {"HSE06": 5.62, "DD-r²SCAN": 6.79, "r²SCAN": 4.91}, "gap_under_pressure_meV_per_GPa": {"HSE06": 43.7, "DD-r²SCAN": 43.8, "r²SCAN": 42.1, "G₀W₀": 47.5}, "dipole_to_add_per_unit_charge_for_the_conduction_band_in_HSE06_eV": [12.2, 12.2, 4.4, 0.0, 0.0, 0.0]}, "states": [{"charge": 1, "net_spin_μB": 1, "structure_in_HSE06": {"point_group_within_0.04_Å": "m", "in_words": "One Ti has 4 N at 1.89 to 1.92 Å, and lies on a site of Al, which in the perfect crystal has 4 neighbours at a mean 1.89 Å. One Zn has 3 N at 1.95 to 2.01 Å and 1 N at 2.20 Å, and lies on a site of Al, which in the perfect crystal has 4 neighbours at a mean 1.89 Å. The largest moments, in μB, are 0.52 on N.", "nearest_atoms_Å": ["Ti 0.80 -0.46 -1.20", "Zn -0.80 0.46 1.20", "N 0.89 -0.51 0.68", "N 2.37 0.46 -1.76", "N 0.79 -2.29 -1.76", "N -0.80 0.46 -1.74", "N -0.76 2.35 0.73", "N -2.42 -0.52 0.73", "N -0.77 0.45 3.40"]}, "Bader_charges_and_volumes_in_HSE06": "Ti +2.11 e and 7.9 Å³; Zn +1.11 e and 10.2 Å³; the perfect host's Al +2.48 e and 3.7 Å³; the perfect host's N -2.48 e and 17.0 Å³", "elastic_dipole_eV": {"HSE06": [8.3, 8.5, 9.6, 0.2, -0.4, 0.2], "DD-r²SCAN": [8.9, 9.0, 10.4, 0.1, -0.2, 0.2], "r²SCAN": [7.7, 8.1, 8.4, 0.4, -0.7, 0.3]}, "relaxation_volume_Å3": {"HSE06": 6.7, "DD-r²SCAN": 6.9, "r²SCAN": 6.2}, "relaxation_volume_with_the_Fermi_level_at_the_conduction_band_Å3": {"HSE06": 13.7, "DD-r²SCAN": 13.9, "r²SCAN": 12.9}, "slopes_of_the_formation_energy": {"meV_per_%_of_biaxial_strain": {"(0 0 1)": {"HSE06": -114, "DD-r²SCAN": -120, "r²SCAN": -112}}, "meV_per_%_of_strain_under_uniaxial_stress": {"[1 0 0], [0 1 0]": {"HSE06": -39, "DD-r²SCAN": -42, "r²SCAN": -38}, "[1 1 0]": {"HSE06": -43, "DD-r²SCAN": -45, "r²SCAN": -45}}}}, {"charge": 0, "net_spin_μB": 0, "structure_in_HSE06": {"point_group_within_0.1_Å": "m", "in_words": "One Ti has 4 N at 1.86 to 1.93 Å, and lies on a site of Al, which in the perfect crystal has 4 neighbours at a mean 1.89 Å. One Zn has 4 N at 2.00 to 2.08 Å, and lies on a site of Al, which in the perfect crystal has 4 neighbours at a mean 1.89 Å.", "nearest_atoms_Å": ["Ti 0.80 -0.46 -1.27", "Zn -0.80 0.46 1.27", "N 0.91 -0.52 0.58", "N 2.38 0.46 -1.85", "N 0.80 -2.29 -1.85", "N -0.80 0.46 -1.85", "N -0.76 2.35 0.61", "N -2.41 -0.52 0.61", "N -0.75 0.43 3.28"]}, "Bader_charges_and_volumes_in_HSE06": "Ti +2.11 e and 7.9 Å³; Zn +1.11 e and 10.1 Å³", "elastic_dipole_eV": {"HSE06": [9.6, 9.5, 6.3, -0.2, 0.4, 0.0], "DD-r²SCAN": [9.9, 9.9, 6.5, -0.2, 0.4, 0.0], "r²SCAN": [9.3, 9.3, 6.2, -0.2, 0.4, 0.0]}, "relaxation_volume_Å3": {"HSE06": 6.3, "DD-r²SCAN": 6.3, "r²SCAN": 6.3}, "slopes_of_the_formation_energy": {"meV_per_%_of_biaxial_strain": {"(0 0 1)": {"HSE06": -155, "DD-r²SCAN": -162, "r²SCAN": -152}}, "meV_per_%_of_strain_under_uniaxial_stress": {"[1 0 0], [1 1 0], [0 1 0]": {"HSE06": -55, "DD-r²SCAN": -58, "r²SCAN": -54}}}}, {"charge": -1, "net_spin_μB": 1, "structure_in_HSE06": {"point_group_within_0.04_Å": "m", "in_words": "One Ti has 4 N at 1.90 to 2.10 Å, and lies 0.16 Å from a site of Al, which in the perfect crystal has 4 neighbours at a mean 1.89 Å. One Zn has 4 N at 2.00 to 2.05 Å, and lies on a site of Al, which in the perfect crystal has 4 neighbours at a mean 1.89 Å. The largest moments, in μB, are 0.83 on Ti.", "nearest_atoms_Å": ["Zn 0.77 0.44 -1.17", "Ti -0.77 -0.44 1.17", "N 0.86 0.49 0.88", "N 2.40 -0.53 -1.79", "N 0.74 2.35 -1.79", "N -2.49 0.49 0.69", "N -0.82 -2.40 0.69", "N -0.92 -0.53 -1.73", "N -0.81 -0.47 3.27"]}, "Bader_charges_and_volumes_in_HSE06": "Ti +1.83 e and 9.0 Å³; Zn +1.10 e and 10.0 Å³", "elastic_dipole_eV": {"HSE06": [17.6, 17.2, 2.0, 0.6, 1.0, 0.3], "DD-r²SCAN": [18.4, 18.0, 2.0, 0.6, 1.0, 0.4], "r²SCAN": [17.0, 16.6, 1.3, 0.6, 1.0, 0.3]}, "relaxation_volume_Å3": {"HSE06": 8.8, "DD-r²SCAN": 8.8, "r²SCAN": 8.4}, "relaxation_volume_with_the_Fermi_level_at_the_conduction_band_Å3": {"HSE06": 1.8, "DD-r²SCAN": 1.8, "r²SCAN": 1.6}, "slopes_of_the_formation_energy": {"meV_per_%_of_biaxial_strain": {"(0 0 1)": {"HSE06": -337, "DD-r²SCAN": -353, "r²SCAN": -328}}, "meV_per_%_of_strain_under_uniaxial_stress": {"[1 0 0], [1 1 0]": {"HSE06": -122, "DD-r²SCAN": -128, "r²SCAN": -120}, "[0 1 0]": {"HSE06": -115, "DD-r²SCAN": -120, "r²SCAN": -112}}}}], "levels": [{"transition": "(+1/0)", "above_the_valence_band_eV": {"HSE06": 0.39, "DD-r²SCAN": 0.87, "r²SCAN": 0.08}, "growth_of_its_distance_from_the_valence_band_meV_per_GPa": {"HSE06": -3, "DD-r²SCAN": -4, "r²SCAN": 0}, "growth_of_its_distance_from_the_conduction_band_meV_per_GPa": {"HSE06": 46, "DD-r²SCAN": 48, "r²SCAN": 42}}, {"transition": "(0/-1)", "notes": ["These charges' lowest forms are different centres, on unlike sites, along unlike axes or with their parts exchanged. So this level and its shifts hold only if the defect can move from one to the other."], "above_the_valence_band_eV": {"HSE06": 4.09, "DD-r²SCAN": 4.51, "r²SCAN": 3.76}, "growth_of_its_distance_from_the_valence_band_meV_per_GPa": {"HSE06": 15, "DD-r²SCAN": 16, "r²SCAN": 13}, "growth_of_its_distance_from_the_conduction_band_meV_per_GPa": {"HSE06": 28, "DD-r²SCAN": 28, "r²SCAN": 29}}], "agreement_of_the_methods": "Each of the defect's volumes and slopes has 3 methods. Of the 16 that aren't close to zero, they agree on every sign, and their range is a median 7% of the largest size. They agree on the order of the charges' volumes.", "series_in_HSE06": {"hydrostatic_pressure": {"volume_change_%": [-1.5, 0.0, 1.5], "pressure_GPa": [3.27, 0.0, -3.08], "band_gap_eV": [5.761, 5.623, 5.485], "charge_+1": {"change_in_formation_energy_meV": [134, 0, -133], "the_same_at_the_conduction_band_meV": [272, 0, -270], "mean_distance_from_Ti_to_its_4_nearest_N_Å": [1.901, 1.908, 1.915], "mean_distance_from_Zn_to_its_3_nearest_N_Å": [1.964, 1.972, 1.981]}, "charge_0": {"change_in_formation_energy_meV": [127, 0, -124], "mean_distance_from_Ti_to_its_4_nearest_N_Å": [1.9, 1.907, 1.914], "mean_distance_from_Zn_to_its_4_nearest_N_Å": [2.011, 2.023, 2.035]}, "charge_-1": {"change_in_formation_energy_meV": [174, 0, -172], "mean_distance_from_Ti_to_its_4_nearest_N_Å": [1.998, 2.006, 2.015], "mean_distance_from_Zn_to_its_4_nearest_N_Å": [2.007, 2.019, 2.031]}, "(+1/0)_above_the_valence_band_eV": [0.383, 0.39, 0.4], "(0/-1)_between_different_centres_above_the_valence_band_eV": [4.138, 4.09, 4.042]}, "biaxial_strain_on_(0 0 1)": {"strain_%": [-2.0, -1.0, 0.0, 1.0, 2.0], "stress_GPa": [-10.51, -5.05, 0.0, 4.65, 8.92], "volume_change_per_unit_strain": 1.42, "band_gap_eV": [6.014, 5.84, 5.623, 5.405, 5.189], "rise_of_the_valence_top_beyond_its_mean_slope_meV": [28, -2, 0, -4, -15], "charge_+1": {"change_in_formation_energy_meV": [247, 109, 0, -118, -244], "the_same_at_the_conduction_band_meV": [639, 327, 0, -336, -677], "mean_distance_from_Ti_to_its_4_nearest_N_Å": [1.892, 1.9, 1.908, 1.916, 1.925], "mean_distance_from_Zn_to_its_3_nearest_N_Å": [1.947, 1.959, 1.972, 1.986, 2.001]}, "charge_0": {"change_in_formation_energy_meV": [297, 152, 0, -157, -318], "mean_distance_from_Ti_to_its_4_nearest_N_Å": [1.891, 1.899, 1.907, 1.916, 1.925], "mean_distance_from_Zn_to_its_4_nearest_N_Å": [1.997, 2.01, 2.023, 2.036, 2.05]}, "charge_-1": {"change_in_formation_energy_meV": [630, 336, 0, -335, -666], "mean_distance_from_Ti_to_its_4_nearest_N_Å": [1.982, 1.994, 2.006, 2.019, 2.031], "mean_distance_from_Zn_to_its_4_nearest_N_Å": [1.995, 2.007, 2.019, 2.032, 2.045]}, "(+1/0)_above_the_valence_band_eV": [0.44, 0.433, 0.39, 0.351, 0.316], "(0/-1)_between_different_centres_above_the_valence_band_eV": [4.424, 4.275, 4.09, 3.912, 3.741]}, "uniaxial_stress_along_[1 0 0]_unless_another_is_named": {"strain_%": [-1.0, 0.0, 1.0], "stress_GPa": [-3.53, 0.0, 3.35], "volume_change_per_unit_strain": 0.51, "band_gap_eV": [5.698, 5.623, 5.544], "charge_+1": {"direction": ["[1 0 0]", null, "[1 1 0]"], "change_in_formation_energy_meV": [36, 0, -46], "the_same_at_the_conduction_band_meV": [112, 0, -124], "mean_distance_from_Ti_to_its_4_nearest_N_Å": [1.905, 1.908, 1.911], "mean_distance_from_Zn_to_its_3_nearest_N_Å": [1.968, 1.972, 1.977]}, "charge_0": {"direction": ["[1 1 0]", null, "[1 0 0]"], "change_in_formation_energy_meV": [52, 0, -57], "mean_distance_from_Ti_to_its_4_nearest_N_Å": [1.904, 1.907, 1.91], "mean_distance_from_Zn_to_its_4_nearest_N_Å": [2.018, 2.023, 2.028]}, "charge_-1": {"direction": ["[0 1 0]", null, "[1 0 0]"], "change_in_formation_energy_meV": [112, 0, -125], "mean_distance_from_Ti_to_its_4_nearest_N_Å": [2.002, 2.006, 2.011], "mean_distance_from_Zn_to_its_4_nearest_N_Å": [2.015, 2.019, 2.024]}, "(+1/0)_above_the_valence_band_eV": [0.406, 0.39, 0.378], "(0/-1)_between_different_centres_above_the_valence_band_eV": [4.15, 4.09, 4.023]}}, "run_times": ["HSE06 relaxation and search for lower states of the perfect supercell, in the DFT code (300 atoms): 30 s on one H100.", "HSE06 relaxation and search for lower states, in the DFT code, 3 runs (300 atoms): 35 to 49 s each on one H100.", "HSE06 relaxations and searches for lower states under strain of the perfect supercell, in the DFT code, 5 runs (300 atoms): 50 to 97 s each on one H200.", "HSE06 relaxations and searches for lower states under strain, in the DFT code, 3 runs (300 atoms): 211 to 327 s each on one H100.", "DD-r²SCAN relaxation and search for lower states of the perfect supercell, in the DFT code (300 atoms): 43 s on one H200.", "DD-r²SCAN relaxation and search for lower states, in the DFT code, 3 runs (300 atoms): 47 to 80 s each on one H100.", "r²SCAN relaxation and search for lower states of the perfect supercell, in the DFT code (300 atoms): 66 s on 16 vCPUs (AMD EPYC).", "r²SCAN relaxation and search for lower states, in the DFT code, 3 runs (300 atoms): 197 to 410 s each on 16 vCPUs (AMD EPYC 9755, Intel Xeon Platinum 8488C)."]}